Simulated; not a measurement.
{"title": "The binding of C–C pairs in NiSi", "host": {"structure": "MnP type", "space_group": "Pnma (62)", "sites_in_the_supercell": 96, "its_shortest_side_Å": 11.1}, "method": "Plane-wave PAW DFT in VASP 6.6.1, at 0 K and with no zero-point energy, in one periodic supercell of the ideal crystal. The learned potential PET-MAD proposed starts, and r²SCAN relaxed them. PBEsol and RPBE are single points on those structures, scaled to each one's own volume, and might themselves prefer others. All three share r²SCAN's corrections for a denser k-mesh and for elastic images. Relaxations were at a fixed lattice, at 420 eV on a 3×3×3 Γ-centred mesh. The pairs' began shaken, and any symmetry that they nearly ended with was then made exact. The guests' values are from final single points at 500 eV, on a 4×4×4 shifted mesh, with Gaussian smearing of 0.2 eV extrapolated to none. The denser mesh is 6×6×6 shifted, with r²SCAN's density held, so VASP warns of its stress and forces, which aren't used. The ratios of the host's axes are r²SCAN's in our DFT code, another code. The potential relaxed 25 placings of the pair, and r²SCAN 5 of those: the nearest few, and the potential's lowest. So a lower form, or a bound one further apart, can have been missed. Sites are compared without the correction for images, in the limit where the host is rich in Si, and another composition can favour another site. No run with a guest had spin.", "definitions": "A binding energy is the total energy of the two lone guests' cells, less that of the pair's cell and the perfect one, so it's positive where they attract. It's corrected for each cell's elastic energy with its periodic images, by point dipoles in an anisotropic continuum, from r²SCAN's stresses and stiffness in all three methods. Each guest is on the site that r²SCAN found lowest for it alone, of those listed as tried, and may shift in a pair. Only the lowest place of each sort is given, and another, such as a second kind of void, can lie within 0.03 eV. The host lacks only the atoms that the guests replace. No further vacancy, antisite or third guest takes part, and nothing precipitates, though any of those may lie far lower. Spins are collinear, with no spin–orbit coupling. A relaxation volume is that by which the free crystal would swell, and a moment is that in the atom's own sphere. A guest's neighbours are the host's atoms up to 0.35 Å beyond its nearest. A lone guest's offset of under 0.1 Å from its site may only be left from a shaken start.", "lab_check": "Pairs in compounds haven't been checked against measurements.", "known_errors": "The cell's size is probably the largest error. Going from 108 to 256 atoms moved r²SCAN's binding energy of the closest pair by 0.004 eV (2%) for Al–Al in Cu and 0.005 (10%) for Cu–Cu in Al, but by 0.08 (48%) for Ti–O in Al, whose greatest fell by 0.06 (60%). So one of under about 0.1 eV may be the cell's, even where the methods agree. Relaxing at the coarser settings can leave 0.02 eV, which is 20% of a weak binding of 0.1 eV. In five cases, denser meshes moved r²SCAN's by up to 0.024 eV (at most 14% of a case's largest), and the other two methods', with the shared correction, by up to 0.04 (at most 42%). In two, a higher cutoff with harder datasets moved them by up to 0.008 eV (5%). Those tests moved a lone guest's relaxation volume by up to 1.3 Å³ (20%). A harder search with the same potential, from another seed, found no lower pair in 6 of 6 cases. All these tests were in Al or Cu, but for one of the self-consistent mesh in Mo. Halving the smearing moves a binding energy by 0.005 eV on average (5% of a weak one), and by up to 0.025. No second code has repeated these values.", "host's_volume_per_atom_Å³": {"r²SCAN": 11.9, "PBEsol": 11.84, "RPBE": 12.47}, "lone_guests_in_r²SCAN": {"C": {"site": "off-centre in a vacancy of Ni", "other_sites_tried_eV_above_it": {"in place of Si": 0.79, "between the sites": 0.66}, "neighbours_Å": "3 Si at 1.89, 1 Ni at 2.00, 1 Si at 2.09", "off_its_site_Å": 0.91, "Bader_charge": -2.54, "relaxation_volume_Å³": 1.5, "principal_elastic_dipoles_eV": [-6.4, -0.8, 10.6]}}, "pairs": [{"distance_Å": 1.56, "binding_energy_eV": {"r²SCAN": 1.269, "PBEsol": 1.348, "RPBE": 1.236}, "of_which_the_corrections_eV": {"for_images": -0.04, "to_the_densest_mesh": -0.003}, "r²SCAN": {"their_sites'_distance_Å": 2.65, "shared_neighbours": 0, "change_in_relaxation_volume_Å³": -0.5, "host's_largest_move_Å": 0.44, "first C": {"neighbours_Å": "1 Si at 1.89, 2 Si at 1.91", "off_its_site_Å": 1.66, "Bader_charge": -1.87}, "second C": {"neighbours_Å": "1 Si at 1.93, 2 Si at 1.94, 1 Ni at 2.12", "off_its_site_Å": 0.71, "Bader_charge": -1.91}}}, {"distance_Å": 2.78, "binding_energy_eV": {"r²SCAN": 0.823, "PBEsol": 0.688, "RPBE": 0.769}, "of_which_the_corrections_eV": {"for_images": -0.004, "to_the_densest_mesh": -0.006}, "r²SCAN": {"their_sites'_distance_Å": 2.65, "shared_neighbours": 0, "change_in_relaxation_volume_Å³": 1.3, "host's_largest_move_Å": 0.72, "first C": {"neighbours_Å": "1 Si at 1.83, 2 Si at 1.84, 1 Ni at 1.94", "off_its_site_Å": 1.03, "Bader_charge": -2.33}, "second C": {"neighbours_Å": "2 Si at 1.85, 1 Si at 1.90, 1 Si at 2.02", "off_its_site_Å": 0.97, "Bader_charge": -2.62}}}, {"distance_Å": 3.23, "binding_energy_eV": {"r²SCAN": -0.024, "PBEsol": -0.1, "RPBE": -0.05}, "of_which_the_corrections_eV": {"for_images": 0.059, "to_the_densest_mesh": -0.001}, "r²SCAN": {"their_sites'_distance_Å": 3.34, "shared_neighbours": 1, "change_in_relaxation_volume_Å³": 1.8, "host's_largest_move_Å": 0.62, "first C": {"neighbours_Å": "1 Si at 1.88, 1 Si at 1.89, 1 Si at 1.91, 1 Ni at 2.01, 1 Si at 2.09", "off_its_site_Å": 0.93, "Bader_charge": -2.54}, "second C": {"neighbours_Å": "1 Si at 1.88, 1 Si at 1.89, 1 Si at 1.91, 1 Ni at 2.01, 1 Si at 2.09", "off_its_site_Å": 0.93, "Bader_charge": -2.54}}}, {"distance_Å": 3.61, "binding_energy_eV": {"r²SCAN": -0.074, "PBEsol": 0.042, "RPBE": -0.022}, "of_which_the_corrections_eV": {"for_images": 0.027, "to_the_densest_mesh": -0.01}, "r²SCAN": {"their_sites'_distance_Å": 2.69, "shared_neighbours": 0, "change_in_relaxation_volume_Å³": -3.0, "host's_largest_move_Å": 0.31, "first C": {"neighbours_Å": "1 Si at 1.87, 1 Si at 1.91, 1 Si at 1.94, 1 Ni at 1.99, 1 Si at 2.22", "off_its_site_Å": 0.88, "Bader_charge": -2.4}, "second C": {"neighbours_Å": "1 Si at 1.87, 1 Si at 1.91, 1 Si at 1.94, 1 Ni at 1.99, 1 Si at 2.22", "off_its_site_Å": 0.88, "Bader_charge": -2.4}}}, {"distance_Å": 5.11, "binding_energy_eV": {"r²SCAN": 0.178, "PBEsol": 0.156, "RPBE": 0.153}, "of_which_the_corrections_eV": {"for_images": -0.045, "to_the_densest_mesh": 0.0}, "r²SCAN": {"their_sites'_distance_Å": 4.08, "shared_neighbours": 0, "change_in_relaxation_volume_Å³": 0.2, "host's_largest_move_Å": 0.63, "first C": {"neighbours_Å": "2 Si at 1.89, 1 Si at 1.90, 1 Ni at 1.99, 1 Si at 2.07", "off_its_site_Å": 0.91, "Bader_charge": -2.54}, "second C": {"neighbours_Å": "2 Si at 1.89, 1 Si at 1.90, 1 Ni at 2.02, 1 Si at 2.10", "off_its_site_Å": 0.9, "Bader_charge": -2.52}}}], "greatest_binding_energy_of_these_eV": {"r²SCAN": 1.269, "PBEsol": 1.348, "RPBE": 1.236}, "the_methods'_agreement": {"the_closest_form": "attracts in r²SCAN, PBEsol and RPBE", "each_method's_lowest_form": "attracts in r²SCAN, PBEsol and RPBE", "methods_that_prefer_another_form_than_r²SCAN's_by_over_0.02_eV": "none"}, "pairing_constant": {"about": "The number of pairs over the product of the lone guests' numbers, all three counted per host atom, in a dilute solution at equilibrium. It's summed over the listed forms that bind, each by its number of orientations, and has no vibrational or magnetic entropy, so it's good only to an order of magnitude at best. It's less sure where a lone guest rattles on its site, as F does in Cu, whose 24 orientations could as well count as one. The guests may not move fast enough to reach it.", "log10_at_100_°C": {"r²SCAN": 17.4, "PBEsol": 18.5, "RPBE": 17.0}, "log10_at_400_°C": {"r²SCAN": 9.8, "PBEsol": 10.4, "RPBE": 9.6}}, "atoms_near_r²SCAN's_lowest_pair_Å": "C 0.00 0.00 0.00; C -1.56 0.00 -0.01; Si 0.38 0.00 -1.85; Si 0.55 1.60 0.90; Si 0.55 -1.60 0.90; Si -2.25 0.00 1.80; Si -1.93 1.66 -0.94; Si -1.93 -1.66 -0.94; Ni -3.64 0.00 -0.42; Si 2.57 0.00 1.87; Ni -1.02 1.84 2.55; Ni -1.02 -1.84 2.55; Ni -0.95 -3.32 0.34; Ni -0.95 3.32 0.34", "doubts": ["Each guest replaces an atom of its own. The two weren't tried in place of a single atom, which may be lower.", "Some of these results are doubtful; see the notes after them."], "notes_on_the_results": {"doubts": ["Alone, C is in effect an interstitial bound to a vacancy, so part of a binding may be to the vacancy.", "r²SCAN's binding energy is still +0.18 eV in the farthest form, so further shells, and the guests' periodic images, may matter too."]}, "run_times": ["a reference's energy against its size, by r²SCAN in VASP, 3 runs (4 to 8 atoms): 200 to 847 s each on 32 vCPUs (AMD EPYC).", "a reference's energy against its size, by PBEsol in VASP (8 atoms): 581 s on 32 vCPUs (AMD EPYC).", "a reference's energy against its size, by RPBE in VASP (8 atoms): 678 s on 32 vCPUs (AMD EPYC).", "a relaxation by r²SCAN at the quick settings, in VASP, 15 runs (96 to 97 atoms): 3,004 to 14,812 s each on 32 vCPUs (AMD EPYC, Intel Xeon).", "the strained host, for its stiffness, by r²SCAN in VASP, 6 runs (8 atoms): 1,081 to 1,292 s each on 32 vCPUs (AMD EPYC).", "tests of the perfect cell for a distortion and a moment, by r²SCAN in VASP (96 atoms): 10,578 s on 32 vCPUs (AMD EPYC).", "a single point by r²SCAN at the final settings, and on a denser mesh with its density held, in VASP, 9 runs (96 to 97 atoms): 3,361 to 16,811 s each on 32 vCPUs (AMD EPYC, Intel Xeon).", "a search with the learned potential PET-MAD, 7 runs: 27 to 156 s each on 8 vCPUs (AMD EPYC, Intel Xeon).", "a single point by PBEsol at the final settings, in VASP, 7 runs (96 atoms): 637 to 2,372 s each on 32 vCPUs (AMD EPYC, Intel Xeon).", "a single point by RPBE at the final settings, in VASP, 7 runs (96 atoms): 925 to 2,807 s each on 32 vCPUs (AMD EPYC, Intel Xeon)."]}